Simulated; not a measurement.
{"formula": "La3Ag6In5", "space_group": "Immm", "property": "plasma frequency and Fermi velocity", "method": {"name": "r²SCAN", "program": "The DFT code and BoltzTraP2 26.3.1", "known_error": "In our tests on 28 metals, its plasma frequencies missed the measured ones by 13% in the median and were mostly too high, most of all in the magnets Fe and FeSn, at 1.7 and 2.6 times the measured."}, "notes": ["BoltzTraP2 interpolated the bands from 5940 irreducible k-points. The sums over the Fermi surface are at 300 K, without spin–orbit coupling. The plasma frequency is Drude's, unscreened. All electrons are taken to have one mean free path λ, which isn't calculated. Correlations that make electrons heavier are left out."], "structure": {"cell": {"a": 4.873, "b": 9.567, "c": 14.293}, "sites": [["La", "2a", 0, 0, 0], ["La", "4i", 0, 0, 0.2999], ["Ag", "4h", 0, 0.1744, 0.5], ["Ag", "8l", 0, 0.2841, 0.1379], ["In", "2d", 0.5, 0, 0.5], ["In", "8l", 0, 0.3536, 0.3423]], "relaxed_in": "r²SCAN", "starting_structure": "a guess, made by putting other elements into another crystal's structure, and relaxing or resizing it with learned potentials"}, "values": {"plasma_frequency_eV": 3.33, "rms_fermi_velocity_1e5_m_per_s": 3.96, "resistivity_times_mean_free_path_1e-16_ohm_m2": 20.2, "lowest_plasma_frequency_eV": 3.04, "highest_plasma_frequency_eV": 3.68, "resistivity_times_mean_free_path_along_best_axis_1e-16_ohm_m2": 16.8, "resistivity_times_mean_free_path_along_worst_axis_1e-16_ohm_m2": 25.8}, "ground_state": {"method": "r²SCAN", "program": "dft", "energy_above_hull_meV_per_atom": 1, "magnetic_order": "none"}, "notes_on_the_results": {"notes": ["The plasma frequency is 3.68 eV along a, 3.25 along c and 3.04 along b, with a root mean square of 3.33. On their own k-mesh, these sums have 0.64 states per eV and atom at the Fermi level.", "The resistivity times λ is 16.8 × 10⁻¹⁶ Ω m² along a, 20.0 along c and 25.8 along b, with a harmonic mean of 20.2."]}, "run_times": {"this_property": ["r²SCAN single point with band energies, 17 runs (14 atoms, 135 k-points): from 13 s (bands at 54 k-points) to 94 s (bands at 990 k-points) on 16 vCPUs (AMD EPYC), summing to 16 min.", "BoltzTraP2, band interpolation and Boltzmann transport, 5 runs (14 atoms, 7 bands): from 2 s (54 irreducible k-points) to 23 s (2,022 irreducible k-points) on 4 vCPUs, summing to 40 s.", "BoltzTraP2, band interpolation and Boltzmann transport (14 atoms, 7 bands, 5,940 irreducible k-points): 2.0 min on 32 vCPUs (AMD EPYC).", "Together these used 5.3 vCPU-hours."]}}